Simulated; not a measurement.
{"material": "P4/mmm CoPt(100) on F-43m SiC(110)", "family": "metals on semiconductors and insulators", "design": {"substrate": "SiC", "film": "CoPt", "fit": 1}, "method": "One abrupt interface between two stoichiometric slabs in vacuum, at 0 K, with the film strained to the substrate. Indices are on the axes of each space group's standard setting. Each crystal was relaxed beforehand in r²SCAN+rVV10 in VASP. The learned potential PET-MAD ranked its faces and endings, and with D3 chose the arrangement, and but for magnetic metals and some other magnets set the film's thinning and inner displacements and each slab's far face, which DFT holds as they are. r²SCAN+rVV10 in our DFT code (PAW, 480 eV, dipole correction) relaxed up to 6 Å on each side of the interface, and the same atoms of each slab alone, for up to three pairs of endings. The values are those of the pair with the highest work of separation less the cost of its two cuts, which is the potential's less what the bare slabs gain in DFT. Band edges are those of the unstrained bulk crystals in HSE06, plus any spin–orbit shift from r²SCAN in VASP, lined up by the atoms' potentials in each slab's middle, and followed to the interface along any field there.", "check_against_measurements": {"summary": "The barriers were compared with published measurements on 249 pairs, whatever face was measured and with a pair's two barriers related by its measured gap, and were 0.45 eV off for electrons and 0.53 for holes (root mean square), with the largest misses on wide gaps. Their differences between two substrates under one metal beat predicting none, though for electrons only narrowly without the gaps of over 5 eV, but those between two metals on one substrate didn't: they were 0.44 eV off against 0.38, though 70% of those measured at 0.2 eV or more had the right sign. The works were compared with those of 62 pairs, mostly from liquid drops on ceramics or glass and then raised by 28% (the median by which the solid metals' calculated surface energies exceed their liquids' measured surface tensions), and were 0.76 J/m² too high on average, most of all on nitrides, SiC and diamond, and their differences were worse than predicting none (1.04 against 0.54 J/m²). The dipole is unchecked. Where two metals' barriers were calculated to differ by 0.65 eV or more, the measured difference was typically a third of that, so a ranking of metals is the calculation's, and may not hold in real contacts. The 25 electron barriers that were calculated at 0.6 eV or less, with 1.5 eV or more for holes, were 0.5 eV too low on average. About a fifth of the library was added after this comparison: most of its magnets, ordered alloys and semimetals, every crystal of over 24 atoms, and those with Pr, Nd or a noble gas. Eleven electron barriers with those metals, seven of them Cr's, were then 0.77 eV off, or 0.43 without Cr on BN, which was 2.2 eV too low. Three more were stopped unfinished.", "properties": {"electron barrier": {"bar": "missed, with an error in a change of substrate of 0.63 eV, against a bar of 0.40 and 1.31 for predicting no change", "least_change_taken_as_resolved": "0.65 eV"}, "hole barrier": {"bar": "missed, with an error in a change of substrate of 0.80 eV, against a bar of 0.40 and 1.71 for predicting no change", "least_change_taken_as_resolved": "0.8 eV"}}, "failed": {"a barrier's change between two metals on one substrate": "an error of 0.44 eV, against a bar of 0.40 and 0.38 for predicting no change", "work of separation": "an error in a change of 1.04 J/m², against a bar of 0.45 and 0.54 for predicting no change"}}, "known_limit": "Against measurements of liquid metals on crystals with a gap, this method's works of separation did worse than predicting no change. They are those of ideal, clean faces, and can be many times the measured ones, above all on diamond, SiC and nitrides. Our DFT code often warns that a k-mesh, which is shifted off Γ, lacks the crystal's symmetry. For 107 bulk crystals with that warning, the HSE06 gaps were within 0.1 eV of VASP's. Its effect on the slabs is untested.", "warnings": ["Nothing tests how far the two crystals would react in time, or whether this interface could be grown. Other faces, endings or oxygen contents can give very different values."], "caution": "Some of these results are doubtful; see the notes after them.", "substrate": {"formula": "SiC", "space_group": "F-43m", "lattice_lengths_A": [4.35, 4.35, 4.35], "face": "(110)", "cells_in_the_ending": 1, "outer_planes_before_relaxing": "SiC, SiC at 1.5 Å", "on_the_relaxed_bare_face": "each element's outermost atom lies at a depth of 0.0 Å for C and 0.2 Å for Si", "hse06_gap_eV": 2.22, "r2scan_rvv10_gap_without_spin_orbit_coupling_eV": 1.68, "spin_orbit_coupling_included": false, "bare_ionisation_energy_eV": 6.71, "bare_electron_affinity_eV": 4.49}, "film": {"formula": "CoPt", "space_group": "P4/mmm", "lattice_lengths_A": [2.672, 2.672, 3.711], "face": "(100)", "cells_in_the_ending": 1, "outer_planes_before_relaxing": "Pt, Co at 1.3 Å, Pt at 2.7 Å", "on_the_relaxed_bare_face": "each element's outermost atom lies at a depth of 0.0 Å for Pt and 1.3 Å for Co", "note": "The lattice lengths are the unstrained crystal's, and the bare levels the strained film's.", "bare_work_function_eV": 4.73}, "fit": "4 cells of CoPt(100) on 3 of SiC(110), with [010] along [1-1-2], in 40.1 Å² and 112 atoms; the film is strained by +1.5% and −0.3% in the plane and −0.7% along its normal", "values": {"electron_barrier_eV": 0.82, "hole_barrier_eV": 1.4, "work_of_separation_J_per_m2": 3.44, "shortest_distance_across_A": 2.12, "interface_dipole_eV": -0.58}, "standard_errors": {}, "definitions": {"electron_barrier_eV": "The substrate's conduction edge less the Fermi level.", "hole_barrier_eV": "The Fermi level less the substrate's valence edge.", "work_of_separation_J_per_m2": "The energy to part the interface into two relaxed slabs, with the film still strained.", "shortest_distance_across_A": "The shortest distance between an atom of the substrate and one of the film.", "interface_dipole_eV": "How far joining raises the film's levels against the substrate's, from where a common vacuum level puts them."}, "search": ["the learned potential PET-MAD, with D3's dispersion, relaxed 32 placings of 2 pairs of endings, and has a work of separation of 3.54 J/m² for this one", "SiC ends, before relaxing and in one cell of its face, in SiC, SiC at 1.5 Å", "CoPt ends, before relaxing and in one cell of its face, in Pt, Co at 1.3 Å, Pt at 2.7 Å", "CoPt's (100) is (110) on the fcc-like axes that are often used for it", "the potential has no spin, and was given Ni in place of Co", "in the search, ferromagnetic CoPt kept its bulk's structure throughout"], "other_endings": ["in the same DFT with CoPt ending in Co, Pt at 1.3 Å, Co at 2.7 Å, which ranks 0.18 J/m² behind: electron barrier 0.62 eV, hole barrier 1.61 eV, dipole −0.61 eV and work of separation 2.90 J/m², with a bare work function of 4.50 eV for CoPt and Co–C nearest across (its joined cell's furthest atom, of Co, moved 0.31 Å; less sure, for states deep in a bare slab's gap)"], "bonding": "shortest distance across 2.12 Å (Pt–C, the film's atom first); contacts within 1.17 times their covalent radii and 0.7 Å of both atoms' shortest: Pt–C 10.0 per nm² at 2.12–2.25 Å, Pt–Si 10.0 per nm² at 2.27–2.50 Å", "structure": {"cell_A": [[3.076, 4.35, 0.0], [-6.152, 4.35, 0.0], [0.0, 0.0, 44.8]], "symbols": "Si C Si C Si C Si C Si C Si C Si C Si C Si C Si C Si C Si C Si C Si C Si C Si C Si C Si C Si C Si C Si C Si C Si C Si C Si C Si C Si C Si C Si C Si C Si C Si C Si C Si C Si C Si C Co Pt Co Pt Co Pt Co Pt Co Pt Co Pt Co Pt Co Pt Co Pt Co Pt Co Pt Co Pt Co Pt Co Pt Co Pt Co Pt Co Pt Co Pt Co Pt Co Pt", "substrate_atoms": 72, "positions_from_the_learned_potential_A": [[-1.54, 6.3, 7.33], [-3.08, 5.48, 7.09], [-3.08, 4.35, 8.56], [-4.62, 3.29, 8.6], [-1.54, 6.52, 10.17], [-3.08, 5.43, 10.14], [-3.08, 4.35, 11.68], [-4.62, 3.27, 11.68], [-1.54, 6.53, 13.22], [-3.08, 5.44, 13.22], [-3.08, 4.35, 14.76], [-1.54, 7.61, 14.76], [-1.54, 6.53, 16.3], [-3.08, 5.44, 16.3], [-3.08, 4.35, 17.83], [-1.54, 7.61, 17.83], [-1.53, 6.52, 19.36], [-3.08, 5.44, 19.35], [-3.08, 4.35, 20.86], [-1.54, 7.61, 20.88], [-1.53, 6.48, 22.41], [-3.12, 5.5, 22.37], [-3.12, 4.24, 23.68], [-1.49, 7.5, 23.91], [-4.62, 6.3, 7.33], [-0.0, 1.13, 7.09], [-0.0, 0.0, 8.56], [1.54, 3.29, 8.6], [-4.62, 6.52, 10.17], [-0.0, 1.08, 10.14], [-0.0, 0.0, 11.68], [1.54, 3.27, 11.68], [-4.61, 6.53, 13.22], [0.0, 1.09, 13.22], [-6.15, 4.35, 14.76], [1.54, 3.26, 14.76], [1.54, 2.18, 16.3], [0.0, 1.09, 16.3], [-6.15, 4.35, 17.83], [1.54, 3.26, 17.83], [1.54, 2.18, 19.38], [0.0, 1.09, 19.37], [-6.14, 4.35, 20.9], [1.54, 3.28, 20.92], [1.52, 2.24, 22.49], [0.02, 1.09, 22.43], [-5.78, 4.52, 24.01], [1.27, 3.14, 24.15], [-1.54, 1.95, 7.33], [-0.0, 5.48, 7.09], [-0.0, 4.35, 8.56], [-1.54, 3.29, 8.6], [-1.54, 2.17, 10.17], [-0.0, 5.43, 10.14], [-0.0, 4.35, 11.68], [-1.54, 3.27, 11.68], [-1.54, 2.18, 13.22], [0.0, 5.44, 13.22], [0.0, 4.35, 14.76], [-1.54, 3.26, 14.76], [-1.54, 2.18, 16.3], [0.0, 5.44, 16.3], [0.0, 4.35, 17.83], [-1.54, 3.26, 17.83], [-1.54, 2.17, 19.38], [-0.0, 5.43, 19.37], [-0.0, 4.34, 20.91], [-1.54, 3.25, 20.92], [-1.54, 2.14, 22.49], [0.02, 5.42, 22.44], [-0.11, 4.44, 24.07], [-1.57, 3.35, 23.86], [-4.67, 3.96, 37.71], [-2.36, 3.96, 36.38], [-4.67, 3.96, 35.06], [-2.36, 3.96, 33.73], [-4.67, 3.96, 32.4], [-2.36, 3.96, 31.08], [-4.67, 3.96, 29.75], [-2.36, 3.96, 28.42], [-4.67, 3.96, 27.1], [-2.36, 3.96, 25.77], [-1.59, 1.78, 37.71], [0.72, 1.78, 36.38], [-1.59, 1.78, 35.06], [0.72, 1.78, 33.73], [-1.59, 1.78, 32.4], [0.72, 1.78, 31.08], [-1.59, 1.78, 29.75], [0.72, 1.78, 28.42], [-1.59, 1.78, 27.1], [0.72, 1.78, 25.77], [-3.13, 6.13, 37.71], [-0.82, 6.13, 36.38], [-3.13, 6.13, 35.06], [-0.82, 6.13, 33.73], [-3.13, 6.13, 32.4], [-0.82, 6.13, 31.08], [-3.13, 6.13, 29.75], [-0.82, 6.13, 28.42], [-3.13, 6.13, 27.1], [-0.82, 6.13, 25.77], [-0.05, 3.96, 37.71], [2.25, 3.96, 36.38], [-0.05, 3.96, 35.06], [2.25, 3.96, 33.73], [-0.05, 3.96, 32.4], [2.25, 3.96, 31.08], [-0.05, 3.96, 29.75], [2.25, 3.96, 28.42], [-0.05, 3.96, 27.1], [2.25, 3.96, 25.77]], "relaxed_positions_A": [[-1.54, 6.3, 7.33], [-3.08, 5.48, 7.09], [-3.08, 4.35, 8.56], [-4.62, 3.29, 8.6], [-1.54, 6.52, 10.17], [-3.08, 5.43, 10.14], [-3.08, 4.35, 11.68], [-4.62, 3.27, 11.68], [-1.54, 6.53, 13.22], [-3.08, 5.44, 13.22], [-3.08, 4.35, 14.76], [-1.54, 7.61, 14.76], [-1.54, 6.53, 16.3], [-3.08, 5.44, 16.3], [-3.08, 4.35, 17.83], [-1.54, 7.61, 17.83], [-1.53, 6.53, 19.36], [-3.07, 5.44, 19.37], [-3.08, 4.35, 20.89], [-1.54, 7.61, 20.89], [-1.53, 6.5, 22.41], [-3.11, 5.49, 22.43], [-3.11, 4.26, 23.8], [-1.49, 7.52, 23.93], [-4.62, 6.3, 7.33], [-0.0, 1.13, 7.09], [-0.0, 0.0, 8.56], [1.54, 3.29, 8.6], [-4.62, 6.52, 10.17], [-0.0, 1.08, 10.14], [-0.0, 0.0, 11.68], [1.54, 3.27, 11.68], [-4.61, 6.53, 13.22], [0.0, 1.09, 13.22], [-6.15, 4.35, 14.76], [1.54, 3.26, 14.76], [1.54, 2.18, 16.3], [0.0, 1.09, 16.3], [-6.15, 4.35, 17.83], [1.54, 3.26, 17.83], [1.54, 2.18, 19.38], [-0.0, 1.09, 19.37], [-6.15, 4.35, 20.9], [1.54, 3.28, 20.93], [1.53, 2.23, 22.5], [0.02, 1.08, 22.44], [-5.92, 4.41, 24.01], [1.35, 3.23, 24.11], [-1.54, 1.95, 7.33], [-0.0, 5.48, 7.09], [-0.0, 4.35, 8.56], [-1.54, 3.29, 8.6], [-1.54, 2.17, 10.17], [-0.0, 5.43, 10.14], [-0.0, 4.35, 11.68], [-1.54, 3.27, 11.68], [-1.54, 2.18, 13.22], [0.0, 5.44, 13.22], [0.0, 4.35, 14.76], [-1.54, 3.26, 14.76], [-1.54, 2.18, 16.3], [0.0, 5.44, 16.3], [0.0, 4.35, 17.83], [-1.54, 3.26, 17.83], [-1.54, 2.18, 19.38], [0.0, 5.44, 19.36], [-0.0, 4.35, 20.9], [-1.54, 3.26, 20.94], [-1.54, 2.15, 22.49], [0.01, 5.44, 22.41], [-0.11, 4.44, 24.0], [-1.56, 3.33, 23.89], [-4.67, 3.97, 37.79], [-2.36, 3.97, 36.46], [-4.67, 3.97, 35.13], [-2.36, 3.97, 33.81], [-4.67, 3.97, 32.48], [-2.36, 3.97, 31.15], [-4.66, 3.97, 29.81], [-2.37, 4.0, 28.51], [-4.65, 4.02, 27.17], [-2.23, 3.86, 25.9], [-1.59, 1.8, 37.79], [0.71, 1.8, 36.46], [-1.59, 1.8, 35.13], [0.71, 1.8, 33.81], [-1.59, 1.8, 32.48], [0.71, 1.8, 31.15], [-1.59, 1.8, 29.82], [0.73, 1.81, 28.46], [-1.59, 1.76, 27.25], [0.74, 1.8, 25.68], [-3.13, 6.15, 37.79], [-0.82, 6.15, 36.46], [-3.13, 6.15, 35.13], [-0.82, 6.15, 33.81], [-3.13, 6.15, 32.48], [-0.82, 6.15, 31.15], [-3.13, 6.15, 29.85], [-0.84, 6.18, 28.43], [-3.13, 6.13, 27.12], [-0.86, 6.18, 25.62], [-0.06, 3.97, 37.79], [2.25, 3.97, 36.46], [-0.06, 3.97, 35.13], [2.25, 3.97, 33.81], [-0.06, 3.97, 32.48], [2.25, 3.97, 31.15], [-0.05, 3.99, 29.84], [2.29, 3.96, 28.52], [-0.06, 4.01, 27.31], [2.16, 3.99, 25.92]], "largest_force_eV_per_A": 0.154}, "notes_on_the_results": {"warnings": ["Alone, the slab of SiC has states deep in its gap, as a face that isn't fully reconstructed does. Its bare levels, the dipole and the work may therefore be far from a real surface's, and so may the line-up where the crystals hardly bond."]}, "run_times": ["structure search with the learned potential PET-MAD and D3 (112 atoms): 244 s on 16 vCPUs (AMD EPYC).", "r²SCAN+rVV10 potentials and edges of a bulk crystal in our DFT code (2 atoms): 6 s on 16 vCPUs (Intel Xeon).", "HSE06 band edges of a bulk crystal in our DFT code (2 atoms): 8 s on 16 vCPUs (Intel Xeon).", "r²SCAN+rVV10 relaxation of a slab in our DFT code, 4 runs (40 to 112 atoms): 90 to 2,200 s each on 16 vCPUs (AMD EPYC, Intel Xeon).", "r²SCAN+rVV10 single point of a slab in our DFT code, 5 runs (40 to 112 atoms): 26 to 943 s each on 16 vCPUs (AMD EPYC, Intel Xeon).", "r²SCAN+rVV10 relaxation of a slab in our DFT code (40 atoms): 422 s on 16 vCPUs (AMD EPYC)."]}